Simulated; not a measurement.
{"formula": "Zr9Mo4P", "space_group": "P6_3/mmc", "property": "Bader charges", "method": {"name": "r²SCAN, with Bader's analysis of the density", "program": "our DFT code", "known_error": "In our tests on over 100 crystals, our DFT code's and VASP's mean charges of an element differed by 0.01 e in the median, and by about 0.3 e at most, in perchlorates, where our DFT code's match a calculation with all the electrons."}, "notes": ["Sites are numbered by element in the order of the structure's list, and are given only where an element's atoms differ by 0.05 e or more.", "A Bader charge is not an oxidation state: in a salt it's usually smaller, and in an alloy it also counts how the atoms share the space.", "Our own script averages the atoms' charges, and gives any maximum of the density on a bond between two like atoms of a non-metal or metalloid to those atoms.", "Electrons between the atoms, as in an electride, count as an atom's unless the density has a maximum there."], "structure": {"cell": {"a": 8.714, "c": 8.702}, "sites": [["Zr", "6h", 0.5379, 0.0758, 0.25], ["Zr", "12k", 0.1979, 0.3958, 0.0464], ["Mo", "2a", 0, 0, 0], ["Mo", "6h", 0.8922, 0.7844, 0.25], ["P", "2c", "1/3", "2/3", 0.25]], "relaxed_in": "r²SCAN", "starting_structure": "a guess, made by putting other elements into another crystal's structure, and relaxing or resizing it with learned potentials"}, "values": {"mean_charges_e": {"Zr": 0.83, "Mo": -1.34, "P": -2.11}, "charges_of_unlike_sites_e": {"Zr1": 0.57, "Zr2": 0.96, "Mo1": -0.77, "Mo2": -1.52}, "mean_basin_volumes_Å3": {"Zr": 18.9, "Mo": 23.0, "P": 24.4}}, "ground_state": {"method": "r²SCAN", "program": "our DFT code", "energy_above_hull_meV_per_atom": 32, "magnetic_order": "none"}, "run_times": {"this_property": ["Our DFT code, r²SCAN single point with Bader charges (28 atoms, 6×6×6 k-mesh): 91 s on 16 vCPUs (Intel Xeon)."]}}